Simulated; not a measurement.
{"property": "segregation of a dopant, solute or vacancy to a planar fault", "host": "Ru", "host_structure": "hcp", "fault": "coherent twin boundary on (1 0 -1 1)", "guest": "Ga on a site of Ru", "series": ["Guests on sites of Ru at the coherent twin boundary on (1 0 -1 1) in hcp Ru"], "definition": "A segregation energy is that of the cell with the guest at a site, less that with it at the reference, 8.4 Å from the fault's middle. A negative one means that the fault binds the guest. The crystal is mirrored across the boundary.", "method": "r²SCAN, with plane waves and PAW, in a fixed periodic cell of 252 sites, in which the faults lie 19 Å apart and the guest 9.7 Å from its images. The learned potential PET-MAD, which knows no charge, relaxed 15 starts, with the guest or its neighbours pushed off each site. r²SCAN relaxed every atom, from each ideal site, keeping each start's symmetry. The plane waves faded out smoothly about a cutoff of 450 eV, with Gaussian smearing of 0.2 eV, and energies are taken to zero width. It was relaxed on 4×3×1 k-points, and its energy is on 7×6×1 (generalised). The DFT code's search for lower electronic states ran on each final structure, on the coarser mesh, and included magnetic ones. PBEsol and RPBE repeated the main sites as single points on r²SCAN's structures, at 360 and 360 eV. The structures were scaled by 0.996 for PBEsol and 1.011 for RPBE, which brings the pure host to that functional's own volume. There is no spin–orbit coupling, and no vibration or temperature. Neighbours are listed out to 3.22 Å, or to 1.22 times the nearest one's distance if that is more.", "known_errors": "These segregation energies haven't been checked against measurements. Wider or longer cells, or denser k-meshes, moved the energies of ten substitutional solutes in nonmagnetic elemental metals by 0.005 eV (5%) on average, and at most by 0.02. Larger cells weren't tried in compounds. A search with three times the starts and no symmetry changed one of 13 cases drawn at random, none of them an interstitial, by over 0.01 eV. That was Ni in TiN, by 0.06, which can leave its site in several directions. A metal's expansion is an estimate, corrected by the finer mesh's stress and a guessed stiffness, and can differ by 0.05 Å from its relaxed structure's.", "segregation_energy_on_the_tighter_site_in_the_fault's_middle_plane_eV": {"r2SCAN": -0.485, "PBEsol": -0.497, "RPBE": -0.433}, "agreement": "The methods agree on the sign. They span 0.064, or 14% of their mean size.", "sites": [{"height_ang": 0.0, "segregation_energy_eV": {"r2SCAN": -0.485, "PBEsol": -0.497, "RPBE": -0.433}, "r2SCAN": {"without_the_guest": {"neighbours_ang": "2 Ru at 2.526, 4 Ru at 2.610, 2 Ru at 2.617, 1 Ru at 2.623, 2 Ru at 2.704", "bader_charge_e": 0.0}, "neighbours_ang": "2 Ru at 2.554, 5 Ru at 2.629, 2 Ru at 2.667, 2 Ru at 2.703", "move_off_the_site_ang": 0.05, "bader_charge_e": 0.4, "segregation_on_the_coarser_mesh_eV": -0.512}}, {"height_ang": 0.0, "segregation_energy_eV": {"r2SCAN": 0.054, "PBEsol": 0.044, "RPBE": 0.026}, "r2SCAN": {"without_the_guest": {"neighbours_ang": "2 Ru at 2.617, 1 Ru at 2.623, 2 Ru at 2.704, 4 Ru at 2.726, 4 Ru at 2.886", "bader_charge_e": 0.0}, "neighbours_ang": "2 Ru at 2.617, 1 Ru at 2.636, 2 Ru at 2.726, 4 Ru at 2.768, 4 Ru at 2.916", "move_off_the_site_ang": 0.0, "bader_charge_e": 0.45, "segregation_on_the_coarser_mesh_eV": 0.019}}, {"height_ang": -1.89, "segregation_energy_eV": {"r2SCAN": -0.081}, "r2SCAN": {"without_the_guest": {"neighbours_ang": "3 Ru at 2.609, 1 Ru at 2.675, 2 Ru at 2.685, 2 Ru at 2.704, 2 Ru at 2.716, 2 Ru at 2.726", "bader_charge_e": -0.01}, "neighbours_ang": "1 Ru at 2.585, 2 Ru at 2.633, 2 Ru at 2.689, 1 Ru at 2.702, 2 Ru at 2.727, 2 Ru at 2.758, 2 Ru at 2.775", "move_off_the_site_ang": 0.07, "bader_charge_e": 0.43, "segregation_on_the_coarser_mesh_eV": -0.105}}, {"height_ang": -8.07, "segregation_energy_eV": {"r2SCAN": 0.015}, "r2SCAN": {"without_the_guest": {"neighbours_ang": "6 Ru at 2.642, 6 Ru at 2.705", "bader_charge_e": 0.0}, "neighbours_ang": "4 Ru at 2.670, 2 Ru at 2.675, 4 Ru at 2.724, 2 Ru at 2.730", "move_off_the_site_ang": 0.0, "bader_charge_e": 0.43, "segregation_on_the_coarser_mesh_eV": 0.011}}, {"height_ang": -8.41, "role": "the reference", "stands_at_eV": 0.0, "r2SCAN": {"without_the_guest": {"neighbours_ang": "6 Ru at 2.643, 4 Ru at 2.702, 2 Ru at 2.705", "bader_charge_e": 0.0}, "neighbours_ang": "5 Ru at 2.672, 1 Ru at 2.677, 2 Ru at 2.719, 2 Ru at 2.724, 2 Ru at 2.731", "move_off_the_site_ang": 0.0, "bader_charge_e": 0.43}}], "relaxation_volume_at_the_reference_from_the_cell's_pressure_r2SCAN_ang3": 0.9, "clean_fault_r2SCAN": {"energy_mJ_per_m2": 589, "expansion_along_the_normal_ang": 0.06, "volume_for_each_site_ang3": 13.55}, "perfect_crystal_r2SCAN": {"space_group": "P6_3/mmc (194)", "unstrained_cell_to_which_the_indices_refer": {"a_ang": 2.704, "b_ang": 2.704, "c_ang": 4.263, "alpha": 90.0, "beta": 90.0, "gamma": 120.0}, "bulk_modulus_at_fixed_shape_and_sites_GPa": 338}, "structures_r2SCAN": {"about": "The atoms are those nearest the guest, in Å from it, with z along the fault's normal.", "cell_ang": [[0.0, -9.727, 0.0], [9.465, 4.864, 0.0], [0.0, 0.0, 37.078]], "at_a_height_of_0.0_ang": ["Ga 0.000 0.000 0.000", "Ru 0.000 -1.168 -2.272", "Ru 0.000 -1.168 2.272", "Ru 0.000 2.626 0.000", "Ru 1.383 1.153 -1.917", "Ru 1.383 1.153 1.917", "Ru -1.383 1.153 -1.917", "Ru -1.383 1.153 1.917", "Ru 1.326 -2.314 0.000", "Ru -1.326 -2.314 0.000", "Ru 2.702 -0.054 0.000", "Ru -2.702 -0.054 0.000", "Ru 2.702 -1.143 -2.280", "Ru 2.702 -1.143 2.280", "Ru -2.702 -1.143 -2.280", "Ru -2.702 -1.143 2.280", "Ru -2.708 2.567 0.000", "Ru 2.708 2.567 0.000", "Ru 0.000 -3.710 -1.869", "Ru 0.000 -3.710 1.869", "Ru 1.351 -0.022 -4.294", "Ru 1.351 -0.022 4.294", "Ru -1.351 -0.022 -4.294", "Ru -1.351 -0.022 4.294", "Ru 0.000 2.235 -3.966", "Ru 0.000 2.235 3.966", "Ru -1.350 3.724 -2.270", "Ru -1.350 3.724 2.270", "Ru 1.350 3.724 -2.270", "Ru 1.350 3.724 2.270"], "at_the_reference": ["Ga 0.000 0.000 0.000", "Ru 1.353 2.275 0.354", "Ru -1.353 2.275 0.354", "Ru -1.353 -1.517 -1.733", "Ru 1.353 -1.517 -1.733", "Ru 0.000 -2.655 0.323", "Ru 0.000 1.152 2.416", "Ru -1.369 -1.123 2.064", "Ru 1.369 -1.123 2.064", "Ru 2.724 -0.001 0.006", "Ru -2.724 -0.001 0.006", "Ru 1.356 1.138 -2.080", "Ru -1.356 1.138 -2.080", "Ru -2.705 -2.614 0.341", "Ru 2.705 -2.614 0.341", "Ru 2.703 1.122 2.394", "Ru -2.703 1.122 2.394", "Ru 0.000 -0.369 -3.764", "Ru 0.000 3.373 -1.716", "Ru 0.000 -3.726 -2.050", "Ru 0.000 3.735 2.042", "Ru 1.352 -0.002 4.442", "Ru -1.352 -0.002 4.442", "Ru -1.353 -3.743 2.394", "Ru 1.353 -3.743 2.394", "Ru 4.057 2.250 0.342", "Ru -2.705 -0.367 -3.767", "Ru 2.705 -0.367 -3.767", "Ru -4.057 2.250 0.342", "Ru -4.059 -1.492 -1.717"]}, "run_times": ["r²SCAN relaxation of the perfect crystal, in the DFT code (2 atoms): 19 s on 8 vCPUs (AMD EPYC).", "a search of a boundary's structures on the learned potential PET-MAD (36 atoms): 39 s on 16 vCPUs (Intel Xeon).", "r²SCAN relaxation of a fault, with single points of it and of the perfect crystal, in the DFT code (36 atoms): 875 s on 16 vCPUs (AMD EPYC).", "a search of a guest's sites and forms on the learned potential PET-MAD (252 atoms): 58 s on 16 vCPUs (Intel Xeon).", "r²SCAN runs of the wide cell without a guest, in the DFT code, 2 runs (252 atoms): 809 to 3,319 s each on 16 vCPUs (Intel Xeon, Intel Xeon 6975P-C).", "r²SCAN relaxation and single point of a guest at one site, in the DFT code, 5 runs (252 atoms): 3,197 to 8,240 s each on 32 vCPUs (Intel Xeon).", "PBEsol search for the perfect crystal's volume, in the DFT code (2 atoms): 7 s on 8 vCPUs (AMD EPYC).", "PBEsol single points on r²SCAN's structures, in the DFT code, 3 runs (252 atoms): 1,907 to 3,433 s each on 32 vCPUs (AMD EPYC 9755).", "RPBE search for the perfect crystal's volume, in the DFT code (2 atoms): 9 s on 8 vCPUs (AMD EPYC).", "RPBE single points on r²SCAN's structures, in the DFT code, 3 runs (252 atoms): 1,585 to 2,291 s each on 32 vCPUs (AMD EPYC 9755)."]}